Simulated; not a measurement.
{"series": "Wet etching by F⁻, with 3 further water molecules: MF with three M′H₃ groups, one of which leaves", "what_changes": "the elements M and M′", "about": "These values are gathered from the members' own records, and the series may have further members that aren't given here. A pair of members is compared in the methods that have both. The methods disagree on it if two put it in opposite orders, each by more than any stated margin, and it's otherwise too close to tell if one is within that margin. Signs are counted likewise. A percentage is null where the mean size is within the margin. Agreement between methods doesn't show that they're right.", "quantities": [{"quantity": "the free-energy barrier at 25 °C, in kJ/mol, as the largest rise from the separate reactants, their complex or an intermediate", "methods_and_checks": ["Each cluster is a free molecule, whose name gives the bond that breaks after a dash, or as atoms 1 and 2 of its SMILES, and one step's rate isn't a film's etch rate. The functionals' values are def2-TZVPD single points by PySCF 2.15.1, in SMD water unless another continuum is named, on B3LYP-D4's structures, which a learned potential proposed, and with B3LYP-D4's vibrations. Any CCSD(T) is Psi4 1.11's DLPNO, with MP2's correction to the basis limit and ωB97M-V's solvation. The separate reactants are the cluster alone, and the etchant with its waters, each at 1 mol/L but for water, which is pure. Every method's barrier is along the path whose top is the lowest found by ωB97M-V, though it may start from a minimum beside that path, and every method's highest free energy is on that same path, which needn't be the lowest by the other methods. These calculations missed their check against measurements. ωB97M-V's barriers are 13 kJ/mol (17%) off on average for molecules in water, and order 49 of 53 clearly different pairs rightly, but its differences are about as far off as the measured ones are large. Against films' etch rates it's 27 kJ/mol (30%) off for Si, Ge and their compounds, and 44 (54%) too low for metals' oxides. It orders only 24 of 35 clear pairs of films rightly, and wrongly makes nitride faster than silica in dilute HF, and Ge slower than Si in H₂O₂."], "members": [{"member": "Si(SiH₃)₂F–SiH₃", "note": "Associative.", "ωB97M-V": 71.6, "PBE0-D3(BJ)": 83.8, "r²SCAN-D4": 71.7, "LC-ωPBE-D3(BJ)": 95.3, "CCSD(T)": 85.5, "ωB97M-V in C-PCM": 65.4}, {"member": "Si(GeH₃)₂F–GeH₃", "note": "Associative.", "ωB97M-V": 51.6, "PBE0-D3(BJ)": 62.7, "r²SCAN-D4": 48.9, "LC-ωPBE-D3(BJ)": 74.0, "ωB97M-V in C-PCM": 40.8}, {"member": "Ge(SiH₃)₂F–SiH₃", "note": "Direct.", "ωB97M-V": 146.3, "PBE0-D3(BJ)": 151.8, "r²SCAN-D4": 135.9, "LC-ωPBE-D3(BJ)": 163.1, "ωB97M-V in C-PCM": 138.6}, {"member": "Ge(GeH₃)₂F–GeH₃", "note": "Associative. Its record lists a doubt.", "ωB97M-V": 131.0, "PBE0-D3(BJ)": 135.9, "r²SCAN-D4": 119.2, "LC-ωPBE-D3(BJ)": 148.0, "ωB97M-V in C-PCM": 115.2}], "agreement": {"margin": 4.0, "all methods": {"on_each_member's_sign": {"agree": 4, "disagree": 0}, "on_each_pair's_order": {"agree": 6, "disagree": 0}}, "PBE0-D3(BJ) against ωB97M-V": {"on_each_member's_sign": {"agree": 4, "disagree": 0}, "on_each_pair's_order": {"agree": 6, "disagree": 0}, "mean_difference": 8.43, "mean_absolute_difference_as_percent_of_the_mean_size": 8.4, "mean_absolute_difference_in_changes_between_members_as_percent_of_their_mean_size": 8.0}, "r²SCAN-D4 against ωB97M-V": {"on_each_member's_sign": {"agree": 4, "disagree": 0}, "on_each_pair's_order": {"agree": 6, "disagree": 0}, "mean_difference": -6.2, "mean_absolute_difference_as_percent_of_the_mean_size": 6.2, "mean_absolute_difference_in_changes_between_members_as_percent_of_their_mean_size": 12.6}, "LC-ωPBE-D3(BJ) against ωB97M-V": {"on_each_member's_sign": {"agree": 4, "disagree": 0}, "on_each_pair's_order": {"agree": 6, "disagree": 0}, "mean_difference": 20.0, "mean_absolute_difference_as_percent_of_the_mean_size": 20.0, "mean_absolute_difference_in_changes_between_members_as_percent_of_their_mean_size": 7.6}, "ωB97M-V in C-PCM against ωB97M-V": {"on_each_member's_sign": {"agree": 4, "disagree": 0}, "on_each_pair's_order": {"agree": 6, "disagree": 0}, "mean_difference": -10.1, "mean_absolute_difference_as_percent_of_the_mean_size": 10.1, "mean_absolute_difference_in_changes_between_members_as_percent_of_their_mean_size": 9.3}}}, {"quantity": "the path's highest free energy above the separate reactants at 25 °C, in kJ/mol", "methods_and_checks": ["Each cluster is a free molecule, whose name gives the bond that breaks after a dash, or as atoms 1 and 2 of its SMILES, and one step's rate isn't a film's etch rate. The functionals' values are def2-TZVPD single points by PySCF 2.15.1, in SMD water unless another continuum is named, on B3LYP-D4's structures, which a learned potential proposed, and with B3LYP-D4's vibrations. Any CCSD(T) is Psi4 1.11's DLPNO, with MP2's correction to the basis limit and ωB97M-V's solvation. The separate reactants are the cluster alone, and the etchant with its waters, each at 1 mol/L but for water, which is pure. Every method's barrier is along the path whose top is the lowest found by ωB97M-V, though it may start from a minimum beside that path, and every method's highest free energy is on that same path, which needn't be the lowest by the other methods. These calculations missed their check against measurements. ωB97M-V's barriers are 13 kJ/mol (17%) off on average for molecules in water, and order 49 of 53 clearly different pairs rightly, but its differences are about as far off as the measured ones are large. Against films' etch rates it's 27 kJ/mol (30%) off for Si, Ge and their compounds, and 44 (54%) too low for metals' oxides. It orders only 24 of 35 clear pairs of films rightly, and wrongly makes nitride faster than silica in dilute HF, and Ge slower than Si in H₂O₂."], "members": [{"member": "Si(SiH₃)₂F–SiH₃", "ωB97M-V": 71.6, "PBE0-D3(BJ)": 83.8, "r²SCAN-D4": 71.7, "LC-ωPBE-D3(BJ)": 95.3, "CCSD(T)": 85.5, "ωB97M-V in C-PCM": 65.4}, {"member": "Si(GeH₃)₂F–GeH₃", "ωB97M-V": 51.6, "PBE0-D3(BJ)": 62.7, "r²SCAN-D4": 48.9, "LC-ωPBE-D3(BJ)": 74.0, "ωB97M-V in C-PCM": 40.8}, {"member": "Ge(SiH₃)₂F–SiH₃", "ωB97M-V": 146.3, "PBE0-D3(BJ)": 151.8, "r²SCAN-D4": 135.9, "LC-ωPBE-D3(BJ)": 163.1, "ωB97M-V in C-PCM": 138.6}, {"member": "Ge(GeH₃)₂F–GeH₃", "ωB97M-V": 131.0, "PBE0-D3(BJ)": 135.9, "r²SCAN-D4": 119.2, "LC-ωPBE-D3(BJ)": 148.0, "ωB97M-V in C-PCM": 115.2}], "agreement": {"margin": 4.0, "all methods": {"on_each_member's_sign": {"agree": 4, "disagree": 0}, "on_each_pair's_order": {"agree": 6, "disagree": 0}}, "PBE0-D3(BJ) against ωB97M-V": {"on_each_member's_sign": {"agree": 4, "disagree": 0}, "on_each_pair's_order": {"agree": 6, "disagree": 0}, "mean_difference": 8.43, "mean_absolute_difference_as_percent_of_the_mean_size": 8.4, "mean_absolute_difference_in_changes_between_members_as_percent_of_their_mean_size": 8.0}, "r²SCAN-D4 against ωB97M-V": {"on_each_member's_sign": {"agree": 4, "disagree": 0}, "on_each_pair's_order": {"agree": 6, "disagree": 0}, "mean_difference": -6.2, "mean_absolute_difference_as_percent_of_the_mean_size": 6.2, "mean_absolute_difference_in_changes_between_members_as_percent_of_their_mean_size": 12.6}, "LC-ωPBE-D3(BJ) against ωB97M-V": {"on_each_member's_sign": {"agree": 4, "disagree": 0}, "on_each_pair's_order": {"agree": 6, "disagree": 0}, "mean_difference": 20.0, "mean_absolute_difference_as_percent_of_the_mean_size": 20.0, "mean_absolute_difference_in_changes_between_members_as_percent_of_their_mean_size": 7.6}, "ωB97M-V in C-PCM against ωB97M-V": {"on_each_member's_sign": {"agree": 4, "disagree": 0}, "on_each_pair's_order": {"agree": 6, "disagree": 0}, "mean_difference": -10.1, "mean_absolute_difference_as_percent_of_the_mean_size": 10.1, "mean_absolute_difference_in_changes_between_members_as_percent_of_their_mean_size": 9.3}}}]}